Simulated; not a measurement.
{"formula": "VMn4Co10Ga5", "space_group": "R-3m", "property": "magnetic ground state among collinear orders", "method": {"name": "r²SCAN", "program": "dft", "known_error": "On metals of V to Ni other than oxides and halides in our tests, it told rightly whether a magnet has a net moment or is an antiferromagnet in 82 of 96, made strong magnets' net moments 14% too large on average, and gave moments to 13 of 22 that have no magnetic order. Its competing phases and elements may have used any of our builds. Put on one zero, their energies agreed within 0.13 meV per atom in nine of ten, but about one magnetic run in fifty ended in another state."}, "notes": ["The moments are spins alone, and a site's is that within a sphere whose radius is about 0.4 of its atom's shortest bond.", "A label such as Mn1 counts that element's sites, in the structure's order.", "Plain r²SCAN's moments in the antiferromagnetic metals that we tested were about right where the measured ones are large, but 1 to 2 μB too high where those are about 2 μB or less. Plain r²SCAN also gives moments, small or large, to many metals that have no magnetic order."], "caution": "Some of these results are doubtful; see the notes after them.", "values": {"magnetic_order": "antiferromagnetic", "kind_of_order_is_decided_in_this_method": false, "net_moment_μB_per_formula_unit": 0.0, "site_moments_μB": {"Mn1": [3.1, -3.1], "Mn2": [3.16, -3.16], "Co1": [1.16, -1.16], "Co2": [1.11, -1.11], "Co3": [1.05, -1.05], "Co4": [1.14, -1.14], "Co5": [1.1, -1.1], "Ga2": [0.08, -0.08], "Ga3": [0.04, -0.04]}, "list_of_orders": [{"order": "parallel spins on Mn1 and Mn2 with V opposed", "energy_meV_per_magnetic_atom": 0}, {"order": "spins opposed in none of the Co5–Mn2 pairs at 2.45 Å, none of the Co2–Mn1 pairs at 2.46 Å and all of the Co4–Co4 pairs at 2.79 Å", "energy_meV_per_magnetic_atom": 0.4}, {"order": "the ground state's order (spins opposed in none of the Co5–Mn2 pairs at 2.45 Å, 1/4 of the Co2–Mn1 pairs at 2.46 Å and all of the Co4–Co4 pairs at 2.79 Å)", "energy_meV_per_magnetic_atom": 3.8}, {"order": "spins opposed in all of the Co5–Mn2 pairs at 2.45 Å, none of the Co2–Mn1 pairs at 2.46 Å and none of the Co4–Co4 pairs at 2.79 Å", "energy_meV_per_magnetic_atom": 17.8}]}, "structure": {"cell": {"a": 4.038, "c": 49.437}, "sites": [["V", "3a", 0, 0, 0], ["Mn", "6c", 0, 0, 0.2012], ["Mn", "6c", 0, 0, 0.4002], ["Co", "6c", 0, 0, 0.0487], ["Co", "6c", 0, 0, 0.151], ["Co", "6c", 0, 0, 0.2499], ["Co", "6c", 0, 0, 0.3487], ["Co", "6c", 0, 0, 0.4503], ["Ga", "3b", 0, 0, 0.5], ["Ga", "6c", 0, 0, 0.0997], ["Ga", "6c", 0, 0, 0.2992]], "relaxed_in": "r²SCAN", "starting_structure": "a guess, made by putting other elements into another crystal's structure, and relaxing or resizing it with learned potentials"}, "ground_state": {"method": "r²SCAN", "program": "dft", "energy_above_hull_meV_per_atom": 0}, "notes_on_the_results": {"notes": ["By their coarse meshes of k-points, the list's energies can be several meV off.", "The magnetic order is undecided, since the lowest states are too close to rank with confidence. One of them has a net moment of 19.1 μB per formula unit, and the values are for another. Spins are parallel out to 2.45 Å, and opposed in all of the Co2–Mn1 pairs at 2.48 Å and in none of the Co1–Mn2 pairs at 2.50 Å.", "This is the lowest state found from 62 collinear starts. The list's distances and energies, per Mn or Co atom, are from rougher runs with fewer k-points, on the structure relaxed from parallel spins. With the two compared states relaxed and with the full k-points, this state lies 2.0 meV per Mn or Co atom below the state whose large Mn spins are parallel. The list leaves out further states, from +5.0 up."]}}